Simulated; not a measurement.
{"formula": "Ti6BSe2", "space_group": "P-62m", "property": "Bader charges", "method": {"name": "r²SCAN, with Bader's analysis of the density", "program": "our DFT code", "known_error": "In our tests on over 100 crystals, our DFT code's and VASP's mean charges of an element differed by 0.01 e in the median, and by about 0.3 e at most, in perchlorates, where our DFT code's match a calculation with all the electrons."}, "notes": ["A Bader charge is not an oxidation state: in a salt it's usually smaller, and in an alloy it also counts how the atoms share the space.", "Our own script averages the atoms' charges, and gives any maximum of the density on a bond between two like atoms of a non-metal or metalloid to those atoms.", "Electrons between the atoms, as in an electride, count as an atom's unless the density has a maximum there."], "structure": {"cell": {"a": 6.677, "c": 3.431}, "sites": [["Ti", "3f", 0.3988, 0, 0], ["Ti", "3g", 0.7658, 0, 0.5], ["B", "1a", 0, 0, 0], ["Se", "2d", "1/3", "2/3", 0.5]], "relaxed_in": "r²SCAN", "starting_structure": "a guess, made by putting other elements into another crystal's structure, and relaxing or resizing it with learned potentials"}, "values": {"mean_charges_e": {"Ti": 0.94, "B": -2.15, "Se": -1.74}, "mean_basin_volumes_Å3": {"Ti": 12.0, "B": 15.7, "Se": 22.4}}, "ground_state": {"method": "r²SCAN", "program": "our DFT code", "energy_above_hull_meV_per_atom": 6, "magnetic_order": "none"}, "run_times": {"this_property": ["Our DFT code, r²SCAN single point with Bader charges (9 atoms, 896 k-points): 46 s on 4 vCPUs (AMD EPYC)."]}}